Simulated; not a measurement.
{"formula": "Mg5Si3", "space_group": "I4/mcm", "property": "plasma frequency and Fermi velocity", "method": {"name": "r²SCAN", "program": "The DFT code and BoltzTraP2 26.3.1", "known_error": "In our tests on 28 metals, its plasma frequencies missed the measured ones by 13% in the median and were mostly too high, most of all in the magnets Fe and FeSn, at 1.7 and 2.6 times the measured."}, "notes": ["BoltzTraP2 interpolated the bands from 1221 irreducible k-points. The sums over the Fermi surface are at 300 K, without spin–orbit coupling. The plasma frequency is Drude's, unscreened. All electrons are taken to have one mean free path λ, which isn't calculated. Correlations that make electrons heavier are left out."], "structure": {"cell": {"a": 6.74, "c": 13.609}, "sites": [["Mg", "4c", 0, 0, 0], ["Mg", "16l", 0.1777, 0.6777, 0.1465], ["Si", "4a", 0, 0, 0.25], ["Si", "8h", 0.3772, 0.8772, 0]], "relaxed_in": "r²SCAN", "starting_structure": "a guess, made by putting other elements into another crystal's structure, and relaxing or resizing it with learned potentials"}, "values": {"plasma_frequency_eV": 3.28, "rms_fermi_velocity_1e5_m_per_s": 5.28, "resistivity_times_mean_free_path_1e-16_ohm_m2": 26.0, "lowest_plasma_frequency_eV": 2.39, "highest_plasma_frequency_eV": 3.65, "resistivity_times_mean_free_path_along_best_axis_1e-16_ohm_m2": 21.6, "resistivity_times_mean_free_path_along_worst_axis_1e-16_ohm_m2": 44.2}, "ground_state": {"method": "r²SCAN", "program": "dft", "energy_above_hull_meV_per_atom": 132, "magnetic_order": "none"}, "notes_on_the_results": {"notes": ["The plasma frequency is 3.65 eV in the ab plane and 2.39 along c, with a root mean square of 3.28. On their own k-mesh, these sums have 0.29 states per eV and atom at the Fermi level.", "The resistivity times λ is 21.6 × 10⁻¹⁶ Ω m² in the ab plane and 44.2 along c, with a harmonic mean of 26.0."]}, "run_times": {"this_property": ["r²SCAN single point with band energies, 9 runs (16 atoms, 147 k-points): from 7 s (bands at 30 k-points) to 66 s (bands at 1,221 k-points) on 16 vCPUs, summing to 3.8 min.", "BoltzTraP2, band interpolation and Boltzmann transport, 5 runs (16 atoms, 5 bands): from 3 s (30 irreducible k-points) to 12 s (1,221 irreducible k-points) on 4 vCPUs (Intel Xeon), summing to 28 s.", "Together these used 62 vCPU-minutes."]}}